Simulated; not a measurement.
{"material": "P4/mmm TiAl(101) on I4₁/amd SrCu₂O₂(100)", "family": "metals on semiconductors and insulators", "design": {"substrate": "SrCu2O2", "film": "TiAl", "fit": 1}, "method": "One abrupt interface between two stoichiometric slabs in vacuum, at 0 K, with the film strained to the substrate. Indices are on the axes of each space group's standard setting. Each crystal was relaxed beforehand in r²SCAN+rVV10 in VASP. The learned potential PET-MAD ranked its faces and endings, and with D3 chose the arrangement, and but for magnetic metals and some other magnets set the film's thinning and inner displacements and each slab's far face, which DFT holds as they are. r²SCAN+rVV10 in our DFT code (PAW, 480 eV, dipole correction) relaxed up to 6 Å on each side of the interface, and the same atoms of each slab alone, for up to three pairs of endings. The values are those of the pair with the highest work of separation less the cost of its two cuts, which is the potential's less what the bare slabs gain in DFT. Band edges are those of the unstrained bulk crystals in HSE06, plus any spin–orbit shift from r²SCAN in VASP, lined up by the atoms' potentials in each slab's middle, and followed to the interface along any field there.", "check_against_measurements": {"summary": "The barriers were compared with published measurements on 249 pairs, whatever face was measured and with a pair's two barriers related by its measured gap, and were 0.45 eV off for electrons and 0.53 for holes (root mean square), with the largest misses on wide gaps. Their differences between two substrates under one metal beat predicting none, though for electrons only narrowly without the gaps of over 5 eV, but those between two metals on one substrate didn't: they were 0.44 eV off against 0.38, though 70% of those measured at 0.2 eV or more had the right sign. The works were compared with those of 62 pairs, mostly from liquid drops on ceramics or glass and then raised by 28% (the median by which the solid metals' calculated surface energies exceed their liquids' measured surface tensions), and were 0.76 J/m² too high on average, most of all on nitrides, SiC and diamond, and their differences were worse than predicting none (1.04 against 0.54 J/m²). The dipole is unchecked. Where two metals' barriers were calculated to differ by 0.65 eV or more, the measured difference was typically a third of that, so a ranking of metals is the calculation's, and may not hold in real contacts. The 25 electron barriers that were calculated at 0.6 eV or less, with 1.5 eV or more for holes, were 0.5 eV too low on average. About a fifth of the library was added after this comparison: most of its magnets, ordered alloys and semimetals, every crystal of over 24 atoms, and those with Pr, Nd or a noble gas. Eleven electron barriers with those metals, seven of them Cr's, were then 0.77 eV off, or 0.43 without Cr on BN, which was 2.2 eV too low. Three more were stopped unfinished.", "properties": {"electron barrier": {"bar": "missed, with an error in a change of substrate of 0.63 eV, against a bar of 0.40 and 1.31 for predicting no change", "least_change_taken_as_resolved": "0.65 eV"}, "hole barrier": {"bar": "missed, with an error in a change of substrate of 0.80 eV, against a bar of 0.40 and 1.71 for predicting no change", "least_change_taken_as_resolved": "0.8 eV"}}, "failed": {"a barrier's change between two metals on one substrate": "an error of 0.44 eV, against a bar of 0.40 and 0.38 for predicting no change", "work of separation": "an error in a change of 1.04 J/m², against a bar of 0.45 and 0.54 for predicting no change"}}, "known_limit": "Against measurements of liquid metals on crystals with a gap, this method's works of separation did worse than predicting no change. They are those of ideal, clean faces, and can be many times the measured ones, above all on diamond, SiC and nitrides. Our DFT code often warns that a k-mesh, which is shifted off Γ, lacks the crystal's symmetry. For 107 bulk crystals with that warning, the HSE06 gaps were within 0.1 eV of VASP's. Its effect on the slabs is untested.", "warnings": ["Nothing tests how far the two crystals would react in time, or whether this interface could be grown. Other faces, endings or oxygen contents can give very different values."], "caution": "Some of these results are doubtful; see the notes after them.", "substrate": {"formula": "SrCu2O2", "space_group": "I4_1/amd", "lattice_lengths_A": [5.418, 5.418, 9.833], "face": "(100)", "cells_in_the_ending": 1, "outer_planes_before_relaxing": "Cu, Sr₂Cu₂O₄ at 1.4 Å, Cu₂ at 2.7 Å (the cut goes through a plane of Cu₂, and leaves it partly filled, with Cu)", "on_the_relaxed_bare_face": "each element's outermost atom lies at a depth of 0.0 Å for Cu, 0.4 Å for O and 0.5 Å for Sr", "hse06_gap_eV": 3.09, "r2scan_rvv10_gap_without_spin_orbit_coupling_eV": 2.03, "spin_orbit_coupling_included": true, "bare_ionisation_energy_eV": 4.73, "bare_electron_affinity_eV": 1.64}, "film": {"formula": "TiAl", "space_group": "P4/mmm", "lattice_lengths_A": [2.806, 2.806, 4.061], "face": "(101)", "cells_in_the_ending": 1, "outer_planes_before_relaxing": "TiAl, TiAl at 2.3 Å", "on_the_relaxed_bare_face": "each element's outermost atom lies at a depth of 0.0 Å for Al and 0.1 Å for Ti", "note": "The lattice lengths are the unstrained crystal's, and the bare levels the strained film's.", "bare_work_function_eV": 4.38}, "fit": "4 cells of TiAl(101) on 1 of SrCu₂O₂(100), with [010] along [010], in 53.3 Å² and 110 atoms; the film is strained by −0.4% and −3.5% in the plane and +1.0% along its normal", "values": {"electron_barrier_eV": 1.18, "hole_barrier_eV": 1.91, "work_of_separation_J_per_m2": 2.07, "shortest_distance_across_A": 1.88, "interface_dipole_eV": 1.56}, "standard_errors": {}, "definitions": {"electron_barrier_eV": "The substrate's conduction edge less the Fermi level.", "hole_barrier_eV": "The Fermi level less the substrate's valence edge.", "work_of_separation_J_per_m2": "The energy to part the interface into two relaxed slabs, with the film still strained.", "shortest_distance_across_A": "The shortest distance between an atom of the substrate and one of the film.", "interface_dipole_eV": "How far joining raises the film's levels against the substrate's, from where a common vacuum level puts them."}, "search": ["the learned potential PET-MAD, with D3's dispersion, relaxed 32 placings, and has a work of separation of 2.12 J/m² for this one", "SrCu₂O₂ ends, before relaxing and in one cell of its face, in Cu, Sr₂Cu₂O₄ at 1.4 Å, Cu₂ at 2.7 Å (the cut goes through a plane of Cu₂, and leaves it partly filled, with Cu)", "TiAl ends, before relaxing and in one cell of its face, in TiAl, TiAl at 2.3 Å", "TiAl's (101) is (111) on the fcc-like axes that are often used for it"], "other_endings": [], "bonding": "shortest distance across 1.88 Å (Ti–O, the film's atom first); contacts within 1.17 times their covalent radii and 0.7 Å of both atoms' shortest: Ti–O 3.8 per nm² at 1.88–1.91 Å, Al–Cu 7.5 per nm² at 2.43–2.64 Å, Ti–Cu 5.6 per nm² at 2.47–2.97 Å, Ti–Sr 1.9 per nm² at 3.13 Å", "structure": {"cell_A": [[5.418, 0.0, 0.0], [0.0, 9.833, 0.0], [0.0, 0.0, 43.2]], "symbols": "Cu Sr Sr Cu Cu O O O O Cu Cu Sr Sr Cu Cu O O O O Cu Cu Sr Sr Cu Cu O O O O Cu Cu Sr Sr Cu Cu O O O O Cu Cu Sr Sr Cu Cu O O O O Cu Cu Sr Sr Cu Cu O O O O Cu Cu Sr Sr Cu Cu O O O O Cu Ti Al Ti Al Ti Al Ti Al Ti Al Ti Al Ti Al Ti Al Ti Al Ti Al Ti Al Ti Al Ti Al Ti Al Ti Al Ti Al Ti Al Ti Al Ti Al Ti Al", "substrate_atoms": 70, "positions_from_the_learned_potential_A": [[5.42, 0.55, 7.08], [2.71, 2.34, 7.66], [0.0, 4.89, 7.63], [1.36, 8.48, 7.6], [4.05, 8.47, 7.6], [5.42, 2.39, 7.53], [2.7, 4.7, 7.67], [2.71, 9.7, 7.78], [5.42, 7.28, 7.78], [2.71, 5.97, 8.95], [0.0, 1.54, 9.24], [5.42, 7.35, 10.33], [2.71, 9.76, 10.35], [4.06, 3.64, 10.33], [1.36, 3.64, 10.33], [2.71, 7.28, 10.27], [5.42, 0.03, 10.38], [0.0, 4.89, 10.36], [2.71, 2.39, 10.33], [0.0, 1.19, 11.77], [2.71, 6.1, 11.67], [2.71, 2.46, 13.06], [5.42, 4.92, 13.06], [1.35, 8.6, 13.06], [4.06, 8.6, 13.06], [0.0, 2.47, 13.06], [2.71, 4.9, 13.06], [2.71, 0.01, 13.06], [5.42, 7.36, 13.06], [2.71, 6.15, 14.42], [0.0, 1.23, 14.42], [0.0, 7.37, 15.77], [2.71, 0.0, 15.77], [4.06, 3.69, 15.77], [1.35, 3.69, 15.77], [2.71, 7.39, 15.77], [5.42, 9.82, 15.77], [0.0, 4.93, 15.77], [2.71, 2.44, 15.77], [0.0, 1.23, 17.13], [2.71, 6.15, 17.13], [2.71, 2.46, 18.48], [0.0, 4.92, 18.48], [1.35, 8.6, 18.48], [4.06, 8.6, 18.48], [0.0, 2.47, 18.48], [2.71, 4.9, 18.48], [2.71, 0.01, 18.48], [5.42, 7.36, 18.48], [2.71, 6.01, 19.97], [5.42, 1.16, 19.77], [5.41, 7.36, 21.12], [2.71, 9.72, 21.25], [4.06, 3.69, 21.14], [1.37, 3.69, 21.14], [2.71, 7.24, 21.36], [5.41, 9.8, 21.17], [0.0, 4.91, 21.14], [2.71, 2.41, 21.12], [0.0, 1.36, 22.34], [2.71, 6.14, 22.84], [2.71, 2.53, 23.68], [0.01, 5.15, 23.9], [1.22, 8.56, 24.51], [4.21, 8.57, 24.48], [0.02, 2.72, 23.52], [2.71, 4.98, 24.32], [2.72, 0.02, 24.23], [0.01, 7.54, 23.47], [0.0, 1.56, 25.04], [0.0, 8.49, 36.0], [1.36, 6.04, 36.12], [0.0, 5.15, 33.69], [1.36, 7.61, 33.72], [0.0, 6.74, 31.39], [1.36, 9.2, 31.39], [0.0, 8.24, 29.08], [1.39, 5.85, 29.09], [0.0, 4.91, 27.06], [1.35, 7.34, 26.7], [0.0, 3.57, 36.0], [1.36, 1.13, 36.12], [0.0, 0.24, 33.69], [1.36, 2.69, 33.72], [0.0, 1.82, 31.39], [1.36, 4.28, 31.39], [0.0, 3.35, 29.14], [1.38, 0.92, 29.03], [0.01, 9.74, 26.85], [1.36, 2.5, 26.82], [2.71, 8.49, 36.0], [4.07, 6.04, 36.12], [2.71, 5.15, 33.69], [4.07, 7.61, 33.72], [2.71, 6.74, 31.39], [4.07, 9.2, 31.39], [2.71, 8.34, 29.01], [4.03, 5.85, 29.09], [2.71, 4.96, 26.2], [4.08, 7.35, 26.7], [2.71, 3.57, 36.0], [4.07, 1.13, 36.12], [2.71, 0.24, 33.69], [4.07, 2.69, 33.72], [2.71, 1.82, 31.39], [4.07, 4.28, 31.39], [2.71, 3.44, 29.07], [4.05, 0.92, 29.03], [2.71, 0.02, 26.14], [4.06, 2.5, 26.82]], "relaxed_positions_A": [[5.42, 0.55, 7.08], [2.71, 2.34, 7.66], [0.0, 4.89, 7.63], [1.36, 8.48, 7.6], [4.05, 8.47, 7.6], [5.42, 2.39, 7.53], [2.7, 4.7, 7.67], [2.71, 9.7, 7.78], [5.42, 7.28, 7.78], [2.71, 5.97, 8.95], [0.0, 1.54, 9.24], [5.42, 7.35, 10.33], [2.71, 9.76, 10.35], [4.06, 3.64, 10.33], [1.36, 3.64, 10.33], [2.71, 7.28, 10.27], [5.42, 0.03, 10.38], [0.0, 4.89, 10.36], [2.71, 2.39, 10.33], [0.0, 1.19, 11.77], [2.71, 6.1, 11.67], [2.71, 2.46, 13.06], [5.42, 4.92, 13.06], [1.35, 8.6, 13.06], [4.06, 8.6, 13.06], [0.0, 2.47, 13.06], [2.71, 4.9, 13.06], [2.71, 0.01, 13.06], [5.42, 7.36, 13.06], [2.71, 6.15, 14.42], [0.0, 1.23, 14.42], [0.0, 7.37, 15.77], [2.71, 0.0, 15.77], [4.06, 3.69, 15.77], [1.35, 3.69, 15.77], [2.71, 7.39, 15.77], [5.42, 9.82, 15.77], [0.0, 4.93, 15.77], [2.71, 2.44, 15.77], [0.0, 1.23, 17.13], [2.71, 6.15, 17.13], [2.71, 2.46, 18.48], [0.0, 4.92, 18.48], [1.35, 8.6, 18.48], [4.06, 8.6, 18.48], [0.0, 2.47, 18.48], [2.71, 4.9, 18.48], [2.71, 0.01, 18.48], [5.42, 7.36, 18.48], [2.71, 6.02, 19.96], [5.42, 1.16, 19.76], [5.42, 7.34, 21.13], [2.71, 9.71, 21.21], [4.05, 3.67, 21.15], [1.37, 3.67, 21.15], [2.71, 7.24, 21.35], [5.42, 9.78, 21.14], [0.0, 4.9, 21.14], [2.71, 2.39, 21.13], [0.0, 1.33, 22.32], [2.71, 6.12, 22.81], [2.71, 2.52, 23.69], [0.0, 5.13, 23.92], [1.22, 8.61, 24.44], [4.19, 8.61, 24.4], [0.0, 2.72, 23.46], [2.71, 4.97, 24.28], [2.71, 0.02, 24.3], [0.0, 7.52, 23.49], [0.0, 1.64, 25.04], [0.0, 8.46, 36.04], [1.36, 6.02, 36.17], [0.0, 5.13, 33.73], [1.36, 7.59, 33.76], [0.01, 6.71, 31.43], [1.36, 9.17, 31.43], [0.01, 8.22, 29.1], [1.39, 5.84, 29.11], [0.0, 4.95, 27.04], [1.36, 7.38, 26.74], [0.0, 3.55, 36.04], [1.36, 1.1, 36.17], [0.0, 0.21, 33.73], [1.36, 2.67, 33.76], [0.01, 1.8, 31.43], [1.36, 4.26, 31.43], [0.01, 3.32, 29.17], [1.38, 0.91, 29.04], [0.01, 9.78, 26.84], [1.36, 2.55, 26.84], [2.71, 8.46, 36.04], [4.07, 6.02, 36.17], [2.71, 5.13, 33.73], [4.07, 7.59, 33.76], [2.71, 6.71, 31.43], [4.07, 9.17, 31.43], [2.71, 8.33, 29.06], [4.04, 5.84, 29.11], [2.71, 4.99, 26.16], [4.07, 7.37, 26.73], [2.71, 3.55, 36.04], [4.07, 1.1, 36.17], [2.71, 0.21, 33.73], [4.07, 2.67, 33.76], [2.71, 1.8, 31.43], [4.07, 4.26, 31.43], [2.71, 3.43, 29.11], [4.05, 0.91, 29.04], [2.71, 0.05, 26.21], [4.06, 2.55, 26.84]], "largest_force_eV_per_A": 0.051}, "notes_on_the_results": {"warnings": ["SrCu₂O₂'s bare levels, and so the dipole, are those of its partly filled plane, and may be far from a real surface's. So may the line-up, where the crystals hardly bond."]}, "run_times": ["structure search with the learned potential PET-MAD and D3 (110 atoms): 266 s on 16 vCPUs (AMD EPYC).", "r²SCAN+rVV10 potentials and edges of a bulk crystal in our DFT code (10 atoms): 8 s on 16 vCPUs (Intel Xeon).", "HSE06 band edges of a bulk crystal in our DFT code (10 atoms): 11 s on 16 vCPUs (AMD EPYC).", "r²SCAN+rVV10 relaxation of a slab in our DFT code, 3 runs (40 to 110 atoms): 25 to 429 s each on 16 vCPUs (AMD EPYC).", "r²SCAN+rVV10 single point of a slab in our DFT code, 3 runs (40 to 110 atoms): 36 to 428 s each on 16 vCPUs (AMD EPYC)."]}